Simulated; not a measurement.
{"material": "Ia-3 Lu₂O₃(110) on P-43m Cu₃TaTe₄(110)", "family": "junctions of semiconductors and insulators", "design": {"substrate": "Cu3TaTe4", "film": "Lu2O3", "fit": 1}, "method": "One abrupt interface between two stoichiometric slabs in vacuum, at 0 K, with the film strained to the substrate. Indices are on the axes of each space group's standard setting. Each crystal was relaxed beforehand in r²SCAN+rVV10 in VASP. The learned potential PET-MAD ranked its faces and endings, and with D3 chose the arrangement, and but for magnetic metals and some other magnets set the film's thinning and inner displacements and each slab's far face, which DFT holds as they are. r²SCAN+rVV10 in our DFT code (PAW, 480 eV, dipole correction) relaxed up to 6 Å on each side of the interface, and the same atoms of each slab alone, for up to three pairs of endings. The values are those of the pair with the highest work of separation less the cost of its two cuts, which is the potential's less what the bare slabs gain in DFT. Band edges are those of the unstrained bulk crystals in HSE06, plus any spin–orbit shift from r²SCAN in VASP, lined up by the atoms' potentials in each slab's middle, and followed to the interface along any field there.", "check_against_measurements": {"summary": "The valence offsets were compared with published measurements on 103 pairs, whatever face was measured, and the conduction offsets on 40, many of them derived from measured gaps. They were 0.91 and 0.93 eV off (root mean square). Half of the valence offsets were within 0.38 eV, but 19 missed by over 1 eV, and the worst by 3.9 eV. Sorted afterwards, those with a face that is said to be made neutral by a partly filled plane, or with a warning of a field, did no better than predicting no change, and those with a gap of over 6 eV were about 1.2 eV off. The work and the dipole are unchecked. About a fifth of the library was added after this comparison: most of its magnets, ordered alloys and semimetals, every crystal of over 24 atoms, and those with Pr, Nd or a noble gas.", "properties": {"valence offset": {"bar": "missed, with a mean error in a change of 0.92 eV, against a bar of 0.35 and 1.76 for predicting no change", "least_change_taken_as_resolved": "0.95 eV"}, "conduction offset": {"bar": "missed, with a mean error in a change of 0.70 eV, against a bar of 0.35 and 1.42 for predicting no change", "least_change_taken_as_resolved": "0.95 eV"}}}, "warnings": ["The 4f electrons of Lu are held in the core, as for a trivalent atom, by pslibrary's PAW files with an added f projector that was set by agreement with VASP.", "Only those faces of Lu₂O₃ that have small cells were tried, so it may have one of lower energy.", "Nothing tests how far the two crystals would react in time, or whether this interface could be grown. Other faces, endings or oxygen contents can give very different values."], "caution": "Some of these results are doubtful; see the notes after them.", "substrate": {"formula": "Cu3TaTe4", "space_group": "P-43m", "face": "(110)", "cells_in_the_ending": 1, "outer_planes_before_relaxing": "CuTe, CuTaTe₂ at 2.2 Å (the cut goes through a plane of Cu₂Te₂, and leaves it partly filled, with CuTe)", "on_the_relaxed_bare_face": "each element's outermost atom lies at a depth of 0.0 Å for Te, 0.5 Å for Cu and 2.2 Å for Ta", "hse06_gap_eV": 1.63, "r2scan_rvv10_gap_without_spin_orbit_coupling_eV": 1.26, "spin_orbit_coupling_included": true, "bare_ionisation_energy_eV": 4.85, "bare_electron_affinity_eV": 3.22}, "film": {"formula": "Lu2O3", "space_group": "Ia-3", "face": "(110)", "cells_in_the_ending": 1, "outer_planes_before_relaxing": "Lu₃O₃, LuO₃ at 0.4 Å, LuO₃ at 1.8 Å, Lu₃O₂ at 2.2 Å", "on_the_relaxed_bare_face": "each element's outermost atom lies at a depth of 0.0 Å for O and 0.1 Å for Lu", "note": "The lattice lengths are the unstrained crystal's, and the bare levels the strained film's.", "hse06_gap_eV": 5.72, "r2scan_rvv10_gap_without_spin_orbit_coupling_eV": 4.64, "spin_orbit_coupling_included": true, "bare_ionisation_energy_eV": 6.02, "bare_electron_affinity_eV": 0.3}, "fit": "2 cells of Lu₂O₃(110) on 3 of Cu₃TaTe₄(110), with [001] along [1-11], in 148.1 Å² and 344 atoms; the film is strained by −0.1% and −0.1% in the plane and +0.1% along its normal", "values": {"valence_offset_eV": -2.12, "conduction_offset_eV": 1.97, "work_of_separation_J_per_m2": 0.78, "shortest_distance_across_A": 1.92, "interface_dipole_eV": -0.95, "alignment": "straddling (type I), with the lower conduction edge in Cu₃TaTe₄ and the higher valence edge in Cu₃TaTe₄"}, "standard_errors": {}, "definitions": {"valence_offset_eV": "The film's valence edge less the substrate's.", "conduction_offset_eV": "The film's conduction edge less the substrate's.", "work_of_separation_J_per_m2": "The energy to part the interface into two relaxed slabs, with the film still strained.", "shortest_distance_across_A": "The shortest distance between an atom of the substrate and one of the film.", "interface_dipole_eV": "How far joining raises the film's levels against the substrate's, from where a common vacuum level puts them."}, "search": ["the learned potential PET-MAD, with D3's dispersion, relaxed 64 placings of 2 pairs of endings, and has a work of separation of 0.85 J/m² for this one", "Cu₃TaTe₄ ends, before relaxing and in one cell of its face, in CuTe, CuTaTe₂ at 2.2 Å (the cut goes through a plane of Cu₂Te₂, and leaves it partly filled, with CuTe)", "Lu₂O₃ ends, before relaxing and in one cell of its face, in Lu₃O₃, LuO₃ at 0.4 Å, LuO₃ at 1.8 Å, Lu₃O₂ at 2.2 Å"], "other_endings": ["in the same DFT with Lu₂O₃ ending in LuO₃, Lu₃O₂ at 0.4 Å, O at 0.6 Å, Lu₃O₃ at 2.0 Å, which ranks 0.02 J/m² behind: valence offset −2.07 eV, conduction offset +2.01 eV, dipole −0.70 eV and work of separation 0.76 J/m², with a bare ionisation energy of 6.22 eV for Lu₂O₃ and O–Cu nearest across (its joined cell's furthest atom, of Te, moved 1.55 Å; less sure, for a rearranged joined cell)"], "bonding": "shortest distance across 1.92 Å (O–Cu, the film's atom first); contacts within 1.17 times their covalent radii and 0.7 Å of both atoms' shortest: O–Cu 2.7 per nm² at 1.92–2.24 Å, Lu–Te 3.4 per nm² at 2.98–3.54 Å", "structure": {"cell_A": [[5.907, 8.354, 0.0], [-11.815, 8.354, 0.0], [0.0, 0.0, 57.6]], "symbols": "Te Cu Cu Ta Te Te Te Cu Cu Te Cu Ta Te Te Te Cu Cu Te Cu Ta Te Te Te Cu Cu Te Cu Ta Te Te Te Cu Cu Te Cu Ta Te Te Te Cu Cu Te Cu Ta Te Te Cu Te Te Cu Cu Ta Te Te Te Cu Cu Te Cu Ta Te Te Te Cu Cu Te Cu Ta Te Te Te Cu Cu Te Cu Ta Te Te Te Cu Cu Te Cu Ta Te Te Te Cu Cu Te Cu Ta Te Te Cu Te Te Cu Cu Ta Te Te Te Cu Cu Te Cu Ta Te Te Te Cu Cu Te Cu Ta Te Te Te Cu Cu Te Cu Ta Te Te Te Cu Cu Te Cu Ta Te Te Te Cu Cu Te Cu Ta Te Te Cu Te O Lu O O Lu Lu O O Lu O Lu O O O Lu Lu O O O Lu O Lu O O Lu Lu O O Lu O Lu O O O Lu Lu O O O Lu O Lu O O Lu Lu O O Lu O Lu O O O Lu Lu O O O Lu O Lu O O Lu Lu O O Lu O Lu O O O Lu Lu O O O Lu O Lu O O Lu Lu O O Lu O Lu O O O Lu Lu O O O Lu O Lu O O Lu Lu O O Lu O Lu O O O Lu Lu O O O Lu O Lu O O Lu Lu O O Lu O Lu O O O Lu Lu O O O Lu O Lu O O Lu Lu O O Lu O Lu O O O Lu Lu O O O Lu O Lu O O Lu Lu O O Lu O Lu O O O Lu Lu O O O Lu O Lu O O Lu Lu O O Lu O Lu O O O Lu Lu O O O Lu", "substrate_atoms": 144, "positions_from_the_learned_potential_A": [[-1.4, 8.41, 7.05], [-2.77, 10.39, 7.59], [-5.9, 8.35, 9.25], [-2.95, 8.34, 9.25], [-4.53, 10.57, 9.33], [-4.45, 14.55, 9.19], [-1.43, 12.53, 11.27], [-2.99, 14.61, 11.33], [-2.93, 10.43, 11.36], [-1.42, 8.33, 11.42], [-5.91, 12.53, 13.43], [-2.95, 12.53, 13.43], [-4.48, 14.69, 13.43], [-4.48, 10.37, 13.43], [-1.42, 8.35, 15.45], [-2.95, 10.44, 15.52], [-8.86, 6.27, 15.52], [-1.42, 12.53, 15.6], [-5.91, 8.35, 17.61], [-2.95, 8.35, 17.61], [-4.48, 10.52, 17.61], [-4.48, 14.54, 17.61], [-1.42, 12.53, 19.62], [-8.86, 6.27, 19.7], [-2.95, 10.44, 19.7], [-1.42, 8.35, 19.77], [-5.91, 12.53, 21.79], [-2.95, 12.53, 21.79], [-4.48, 14.69, 21.79], [-4.48, 10.37, 21.79], [-1.42, 8.35, 23.8], [-2.95, 10.44, 23.88], [-8.86, 6.27, 23.88], [-1.42, 12.53, 23.95], [-5.91, 8.35, 25.96], [-2.95, 8.35, 25.96], [-4.48, 10.52, 25.96], [-4.48, 14.54, 25.96], [-1.46, 12.66, 27.77], [-8.89, 6.38, 28.0], [-2.93, 10.52, 28.12], [-1.42, 8.37, 28.12], [-5.68, 12.51, 29.88], [-2.79, 12.91, 30.05], [-4.58, 14.87, 30.03], [-3.97, 10.6, 30.55], [-9.05, 6.77, 32.14], [-6.96, 5.31, 31.83], [-7.31, 8.41, 7.05], [-8.68, 10.39, 7.59], [-11.8, 8.35, 9.25], [-8.86, 8.34, 9.25], [1.38, 2.21, 9.33], [1.46, 6.2, 9.19], [-7.33, 12.53, 11.27], [2.92, 6.25, 11.33], [-8.84, 10.43, 11.36], [-7.33, 8.33, 11.42], [0.0, 4.18, 13.43], [-8.86, 12.53, 13.43], [1.42, 6.34, 13.43], [-10.39, 10.37, 13.43], [-7.33, 8.35, 15.45], [-8.86, 10.44, 15.52], [2.95, 6.27, 15.52], [-7.33, 12.53, 15.6], [0.0, 0.0, 17.61], [-8.86, 8.35, 17.61], [1.42, 2.16, 17.61], [1.42, 6.19, 17.61], [-7.33, 12.53, 19.62], [2.95, 6.27, 19.7], [-8.86, 10.44, 19.7], [-7.33, 8.35, 19.77], [0.0, 4.18, 21.79], [2.95, 4.18, 21.79], [1.42, 6.34, 21.79], [-10.39, 10.37, 21.79], [-7.33, 8.35, 23.8], [-8.86, 10.44, 23.88], [2.95, 6.27, 23.88], [-7.33, 12.53, 23.95], [0.0, 0.0, 25.96], [-8.86, 8.35, 25.96], [1.42, 2.16, 25.96], [1.42, 6.19, 25.96], [-7.32, 12.56, 27.88], [2.88, 6.24, 28.14], [-8.8, 10.44, 28.02], [-7.28, 8.37, 28.12], [0.06, 3.94, 30.09], [-8.74, 12.45, 30.11], [1.41, 6.16, 30.39], [-10.13, 10.22, 30.24], [2.67, 5.34, 32.5], [-6.99, 12.32, 32.06], [4.51, 8.41, 7.05], [-2.77, 2.04, 7.59], [0.01, 8.35, 9.25], [2.96, 8.34, 9.25], [1.38, 10.57, 9.33], [-4.45, 6.2, 9.19], [-1.43, 4.18, 11.27], [-2.99, 6.25, 11.33], [-2.93, 2.08, 11.36], [4.49, 8.33, 11.42], [-5.91, 4.18, 13.43], [-2.95, 4.18, 13.43], [-4.48, 6.34, 13.43], [1.42, 10.37, 13.43], [4.48, 8.35, 15.45], [-2.95, 2.09, 15.52], [-2.95, 6.27, 15.52], [-1.42, 4.18, 15.6], [0.0, 8.35, 17.61], [2.95, 8.35, 17.61], [1.42, 10.52, 17.61], [-4.48, 6.19, 17.61], [-1.42, 4.18, 19.62], [-2.95, 6.27, 19.7], [-2.95, 2.09, 19.7], [4.48, 8.35, 19.77], [-5.91, 4.18, 21.79], [-2.95, 4.18, 21.79], [-4.48, 6.34, 21.79], [1.42, 10.37, 21.79], [4.48, 8.35, 23.8], [-2.95, 2.09, 23.88], [-2.95, 6.27, 23.88], [-1.42, 4.18, 23.95], [0.0, 8.35, 25.96], [2.95, 8.35, 25.96], [1.42, 10.52, 25.96], [-4.48, 6.19, 25.96], [-1.34, 4.03, 27.84], [-2.79, 6.19, 27.97], [2.88, 10.33, 28.02], [4.45, 8.31, 28.15], [-5.71, 4.51, 29.74], [-2.93, 3.91, 29.93], [-3.85, 6.37, 30.37], [1.08, 10.44, 29.98], [-2.1, 5.31, 31.95], [-1.48, 2.76, 31.82], [-5.7, 15.58, 50.55], [-3.15, 2.79, 50.31], [3.22, 9.06, 50.46], [0.51, 5.64, 50.32], [-0.46, 0.86, 50.14], [2.48, 5.04, 50.11], [-7.25, 12.96, 50.31], [-1.26, 9.48, 49.96], [-9.59, 7.33, 49.96], [-1.15, 2.99, 49.92], [-6.55, 14.54, 48.87], [1.86, 3.77, 48.59], [1.87, 10.59, 48.53], [3.03, 6.31, 48.56], [2.68, 8.47, 48.46], [-3.22, 12.69, 48.54], [0.57, 8.07, 48.29], [4.94, 8.36, 48.26], [-4.44, 14.49, 48.31], [-0.28, 10.13, 48.2], [-4.16, 11.45, 46.94], [2.71, 4.95, 46.81], [-6.85, 13.5, 46.86], [-10.35, 9.13, 46.67], [-0.46, 7.17, 46.6], [-3.39, 3.0, 46.58], [0.58, 5.23, 46.52], [3.01, 9.2, 46.36], [-0.65, 1.04, 46.37], [0.31, 11.28, 46.26], [-3.59, 12.54, 45.01], [0.58, 8.22, 44.94], [3.0, 5.96, 44.93], [-4.44, 14.64, 44.86], [-6.56, 14.21, 44.77], [-0.64, 10.04, 44.77], [4.96, 7.99, 44.68], [-5.7, 12.11, 44.62], [0.19, 2.23, 44.6], [2.69, 8.09, 44.53], [-8.65, 11.35, 43.28], [-0.26, 7.04, 43.2], [-2.63, 13.21, 43.19], [3.27, 9.59, 43.04], [2.51, 5.09, 42.96], [-0.45, 0.91, 42.96], [-10.08, 8.95, 42.87], [-7.13, 13.68, 42.72], [-6.54, 11.49, 42.71], [1.85, 7.18, 42.64], [-0.64, 10.44, 41.39], [4.82, 7.95, 41.31], [-4.06, 14.78, 41.3], [0.05, 2.19, 41.23], [-3.2, 12.68, 41.15], [2.7, 8.5, 41.15], [-5.32, 12.25, 41.06], [2.01, 4.22, 40.99], [1.48, 10.31, 40.98], [-6.16, 14.35, 40.9], [1.74, 7.25, 39.65], [-0.26, 0.78, 39.57], [-0.96, 9.31, 39.57], [-7.39, 13.31, 39.42], [-3.4, 3.0, 39.33], [-9.31, 7.18, 39.33], [3.54, 9.4, 39.25], [-2.89, 13.4, 39.1], [2.31, 5.22, 39.09], [-5.59, 15.45, 39.01], [2.3, 8.35, 37.73], [-5.32, 12.42, 37.69], [0.06, 1.76, 37.65], [1.46, 10.46, 37.58], [-0.66, 10.01, 37.49], [-6.54, 14.24, 37.5], [2.0, 3.8, 37.41], [0.18, 7.9, 37.32], [3.15, 6.4, 37.33], [-3.21, 12.27, 37.28], [-5.67, 15.54, 35.95], [-3.23, 2.89, 35.91], [3.27, 9.03, 35.92], [0.32, 5.4, 35.76], [-0.45, 0.91, 35.61], [2.55, 5.05, 35.64], [-7.09, 13.16, 35.59], [-1.2, 9.46, 35.41], [-9.47, 7.32, 35.27], [-1.09, 3.02, 35.34], [-6.53, 14.72, 34.1], [1.8, 3.83, 33.87], [1.82, 10.58, 34.08], [3.04, 6.45, 34.08], [2.73, 8.56, 33.9], [-3.18, 12.63, 33.95], [0.59, 8.15, 33.81], [4.92, 8.43, 33.71], [-4.45, 14.33, 33.68], [-0.14, 10.17, 33.69], [-2.75, 7.23, 50.55], [-6.1, 11.14, 50.31], [-5.64, 9.06, 50.46], [-2.45, 13.99, 50.32], [-3.41, 9.21, 50.14], [-6.38, 5.04, 50.11], [-4.29, 4.6, 50.31], [-10.12, 9.48, 49.96], [-0.73, 7.33, 49.96], [-4.1, 11.35, 49.92], [-3.59, 6.19, 48.87], [-1.09, 12.13, 48.59], [-7.0, 10.59, 48.53], [-5.83, 6.31, 48.56], [-6.18, 8.47, 48.46], [-0.26, 4.34, 48.54], [-8.29, 8.07, 48.29], [-3.92, 8.36, 48.26], [-1.49, 6.14, 48.31], [-9.15, 10.13, 48.2], [-1.21, 3.1, 46.94], [-6.15, 4.95, 46.81], [-3.89, 5.15, 46.86], [-1.49, 9.13, 46.67], [-9.32, 7.17, 46.6], [-6.35, 11.36, 46.58], [-2.37, 13.58, 46.52], [-5.86, 9.2, 46.36], [-3.61, 9.39, 46.37], [-8.55, 11.28, 46.26], [-0.64, 4.18, 45.01], [-8.28, 8.22, 44.94], [-5.86, 5.96, 44.93], [-1.49, 6.28, 44.86], [-3.6, 5.85, 44.77], [-9.5, 10.04, 44.77], [-3.9, 7.99, 44.68], [-2.75, 3.76, 44.62], [-2.76, 10.58, 44.6], [-6.17, 8.09, 44.53], [0.21, 11.35, 43.28], [-9.12, 7.04, 43.2], [0.33, 4.86, 43.19], [-5.59, 9.59, 43.04], [-6.35, 5.09, 42.96], [-3.4, 9.27, 42.96], [-1.22, 8.95, 42.87], [-4.17, 5.32, 42.72], [-3.59, 3.14, 42.71], [-7.01, 7.18, 42.64], [-9.5, 10.44, 41.39], [-4.04, 7.95, 41.31], [-1.1, 6.42, 41.3], [-2.91, 10.54, 41.23], [-0.25, 4.33, 41.15], [-6.16, 8.5, 41.15], [-2.36, 3.9, 41.06], [-0.95, 12.57, 40.99], [-7.38, 10.31, 40.98], [-3.21, 6.0, 40.9], [-7.12, 7.25, 39.65], [-3.21, 9.14, 39.57], [-9.82, 9.31, 39.57], [-4.44, 4.96, 39.42], [-6.35, 11.36, 39.33], [-0.45, 7.18, 39.33], [-5.32, 9.4, 39.25], [0.06, 5.04, 39.1], [-6.55, 5.22, 39.09], [-2.64, 7.1, 39.01], [-6.55, 8.34, 37.75], [-2.37, 4.06, 37.68], [-2.92, 10.13, 37.64], [-7.41, 10.45, 37.64], [-9.51, 10.0, 37.47], [-3.6, 5.88, 37.5], [-0.97, 12.15, 37.48], [-8.68, 7.92, 37.28], [-5.71, 6.38, 37.38], [-0.25, 3.9, 37.29], [-2.8, 7.2, 35.94], [-6.22, 11.23, 35.98], [-5.57, 9.06, 35.98], [-2.67, 13.74, 35.72], [-3.41, 9.31, 35.61], [-6.34, 5.01, 35.68], [-4.16, 4.79, 35.6], [-10.08, 9.54, 35.33], [-0.62, 7.33, 35.33], [-4.13, 11.37, 35.29], [-3.73, 6.42, 34.16], [-1.2, 11.91, 34.26], [-7.3, 10.43, 34.35], [-5.9, 6.56, 34.34], [-6.19, 8.56, 33.96], [-0.24, 4.35, 34.0], [-8.43, 8.14, 33.47], [-4.05, 8.5, 33.7], [-1.61, 5.97, 33.68], [-9.14, 10.21, 33.55]], "relaxed_positions_A": [[-1.4, 8.41, 7.05], [-2.77, 10.39, 7.59], [-5.9, 8.35, 9.25], [-2.95, 8.34, 9.25], [-4.53, 10.57, 9.33], [-4.45, 14.55, 9.19], [-1.43, 12.53, 11.27], [-2.99, 14.61, 11.33], [-2.93, 10.43, 11.36], [-1.42, 8.33, 11.42], [-5.91, 12.53, 13.43], [-2.95, 12.53, 13.43], [-4.48, 14.69, 13.43], [-4.48, 10.37, 13.43], [-1.42, 8.35, 15.45], [-2.95, 10.44, 15.52], [-8.86, 6.27, 15.52], [-1.42, 12.53, 15.6], [-5.91, 8.35, 17.61], [-2.95, 8.35, 17.61], [-4.48, 10.52, 17.61], [-4.48, 14.54, 17.61], [-1.42, 12.53, 19.62], [-8.86, 6.27, 19.7], [-2.95, 10.44, 19.7], [-1.42, 8.35, 19.77], [-5.91, 12.53, 21.79], [-2.95, 12.53, 21.79], [-4.48, 14.69, 21.79], [-4.48, 10.37, 21.79], [-1.42, 8.35, 23.8], [-2.95, 10.44, 23.88], [-8.86, 6.27, 23.88], [-1.42, 12.53, 23.95], [-5.91, 8.35, 25.96], [-2.95, 8.35, 25.96], [-4.48, 10.52, 25.96], [-4.48, 14.54, 25.96], [-1.44, 12.67, 27.78], [-8.88, 6.38, 28.0], [-2.91, 10.53, 28.08], [-1.41, 8.37, 28.11], [-5.72, 12.58, 29.9], [-2.83, 12.87, 30.04], [-4.56, 14.89, 30.05], [-4.11, 10.58, 30.39], [-9.02, 6.75, 32.18], [-7.02, 5.17, 31.86], [-7.31, 8.41, 7.05], [-8.68, 10.39, 7.59], [-11.8, 8.35, 9.25], [-8.86, 8.34, 9.25], [1.38, 2.21, 9.33], [1.46, 6.2, 9.19], [-7.33, 12.53, 11.27], [2.92, 6.25, 11.33], [-8.84, 10.43, 11.36], [-7.33, 8.33, 11.42], [0.0, 4.18, 13.43], [-8.86, 12.53, 13.43], [1.42, 6.34, 13.43], [-10.39, 10.37, 13.43], [-7.33, 8.35, 15.45], [-8.86, 10.44, 15.52], [2.95, 6.27, 15.52], [-7.33, 12.53, 15.6], [0.0, 0.0, 17.61], [-8.86, 8.35, 17.61], [1.42, 2.16, 17.61], [1.42, 6.19, 17.61], [-7.33, 12.53, 19.62], [2.95, 6.27, 19.7], [-8.86, 10.44, 19.7], [-7.33, 8.35, 19.77], [0.0, 4.18, 21.79], [2.95, 4.18, 21.79], [1.42, 6.34, 21.79], [-10.39, 10.37, 21.79], [-7.33, 8.35, 23.8], [-8.86, 10.44, 23.88], [2.95, 6.27, 23.88], [-7.33, 12.53, 23.95], [0.0, 0.0, 25.96], [-8.86, 8.35, 25.96], [1.42, 2.16, 25.96], [1.42, 6.19, 25.96], [-7.34, 12.56, 27.89], [2.87, 6.25, 28.14], [-8.8, 10.44, 28.02], [-7.28, 8.38, 28.12], [0.05, 3.94, 30.09], [-8.76, 12.47, 30.12], [1.37, 6.18, 30.42], [-10.16, 10.24, 30.23], [2.66, 5.41, 32.51], [-7.03, 12.36, 32.07], [4.51, 8.41, 7.05], [-2.77, 2.04, 7.59], [0.01, 8.35, 9.25], [2.96, 8.34, 9.25], [1.38, 10.57, 9.33], [-4.45, 6.2, 9.19], [-1.43, 4.18, 11.27], [-2.99, 6.25, 11.33], [-2.93, 2.08, 11.36], [4.49, 8.33, 11.42], [-5.91, 4.18, 13.43], [-2.95, 4.18, 13.43], [-4.48, 6.34, 13.43], [1.42, 10.37, 13.43], [4.48, 8.35, 15.45], [-2.95, 2.09, 15.52], [-2.95, 6.27, 15.52], [-1.42, 4.18, 15.6], [0.0, 8.35, 17.61], [2.95, 8.35, 17.61], [1.42, 10.52, 17.61], [-4.48, 6.19, 17.61], [-1.42, 4.18, 19.62], [-2.95, 6.27, 19.7], [-2.95, 2.09, 19.7], [4.48, 8.35, 19.77], [-5.91, 4.18, 21.79], [-2.95, 4.18, 21.79], [-4.48, 6.34, 21.79], [1.42, 10.37, 21.79], [4.48, 8.35, 23.8], [-2.95, 2.09, 23.88], [-2.95, 6.27, 23.88], [-1.42, 4.18, 23.95], [0.0, 8.35, 25.96], [2.95, 8.35, 25.96], [1.42, 10.52, 25.96], [-4.48, 6.19, 25.96], [-1.34, 4.06, 27.83], [-2.8, 6.2, 28.0], [2.93, 10.35, 28.0], [4.46, 8.31, 28.15], [-5.71, 4.45, 29.79], [-2.94, 3.92, 29.92], [-3.88, 6.37, 30.39], [1.13, 10.4, 29.95], [-2.12, 5.36, 31.98], [-1.54, 2.84, 31.85], [-5.72, 15.59, 50.52], [-3.16, 2.79, 50.29], [3.21, 9.07, 50.44], [0.49, 5.64, 50.3], [-0.47, 0.86, 50.12], [2.47, 5.04, 50.08], [-7.26, 12.96, 50.28], [-1.27, 9.48, 49.93], [-9.6, 7.33, 49.94], [-1.16, 2.99, 49.9], [-6.56, 14.54, 48.85], [1.85, 3.78, 48.57], [1.85, 10.59, 48.51], [3.01, 6.31, 48.54], [2.67, 8.47, 48.43], [-3.23, 12.7, 48.52], [0.56, 8.08, 48.27], [4.93, 8.36, 48.24], [-4.46, 14.49, 48.28], [-0.3, 10.13, 48.17], [-4.17, 11.45, 46.92], [2.7, 4.95, 46.79], [-6.86, 13.51, 46.84], [-10.36, 9.13, 46.64], [-0.48, 7.17, 46.58], [-3.41, 3.01, 46.56], [0.57, 5.23, 46.5], [2.99, 9.2, 46.34], [-0.67, 1.04, 46.34], [0.3, 11.29, 46.23], [-3.6, 12.54, 44.99], [0.57, 8.22, 44.91], [2.98, 5.96, 44.9], [-4.46, 14.64, 44.83], [-6.57, 14.21, 44.75], [-0.66, 10.04, 44.75], [4.95, 7.99, 44.66], [-5.72, 12.11, 44.59], [0.18, 2.23, 44.58], [2.68, 8.09, 44.5], [-8.67, 11.36, 43.26], [-0.28, 7.04, 43.18], [-2.64, 13.21, 43.17], [3.25, 9.59, 43.02], [2.49, 5.09, 42.93], [-0.46, 0.92, 42.93], [-10.09, 8.95, 42.85], [-7.14, 13.68, 42.7], [-6.55, 11.5, 42.69], [1.83, 7.18, 42.61], [-0.65, 10.45, 41.36], [4.8, 7.95, 41.29], [-4.07, 14.78, 41.28], [0.03, 2.19, 41.21], [-3.22, 12.68, 41.12], [2.68, 8.5, 41.12], [-5.33, 12.25, 41.04], [1.99, 4.22, 40.97], [1.46, 10.31, 40.95], [-6.18, 14.36, 40.88], [1.73, 7.26, 39.63], [-0.27, 0.79, 39.55], [-0.97, 9.31, 39.54], [-7.4, 13.32, 39.39], [-3.41, 3.0, 39.31], [-9.32, 7.18, 39.31], [3.52, 9.4, 39.23], [-2.91, 13.4, 39.07], [2.3, 5.22, 39.07], [-5.6, 15.46, 38.99], [2.28, 8.35, 37.74], [-5.34, 12.41, 37.69], [0.05, 1.77, 37.64], [1.46, 10.45, 37.58], [-0.67, 10.02, 37.5], [-6.56, 14.23, 37.5], [1.98, 3.8, 37.42], [0.17, 7.92, 37.33], [3.13, 6.4, 37.33], [-3.22, 12.26, 37.29], [-5.71, 15.55, 35.97], [-3.23, 2.89, 35.93], [3.28, 9.05, 35.96], [0.32, 5.41, 35.79], [-0.46, 0.92, 35.64], [2.54, 5.06, 35.67], [-7.12, 13.15, 35.62], [-1.23, 9.45, 35.45], [-9.51, 7.31, 35.31], [-1.09, 3.02, 35.35], [-6.56, 14.72, 34.15], [1.8, 3.79, 33.97], [1.79, 10.56, 34.13], [3.02, 6.45, 34.12], [2.7, 8.55, 33.97], [-3.19, 12.65, 34.03], [0.57, 8.16, 33.88], [4.88, 8.43, 33.76], [-4.48, 14.32, 33.76], [-0.16, 10.16, 33.76], [-2.76, 7.23, 50.52], [-6.11, 11.15, 50.29], [-5.65, 9.07, 50.44], [-2.46, 14.0, 50.3], [-3.43, 9.21, 50.12], [-6.39, 5.04, 50.08], [-4.31, 4.6, 50.28], [-10.13, 9.48, 49.93], [-0.74, 7.33, 49.94], [-4.12, 11.35, 49.9], [-3.61, 6.19, 48.85], [-1.11, 12.13, 48.57], [-7.01, 10.59, 48.51], [-5.85, 6.31, 48.54], [-6.19, 8.47, 48.43], [-0.28, 4.34, 48.52], [-8.3, 8.08, 48.27], [-3.93, 8.36, 48.24], [-1.5, 6.14, 48.28], [-9.16, 10.13, 48.17], [-1.22, 3.1, 46.92], [-6.17, 4.95, 46.79], [-3.91, 5.15, 46.84], [-1.5, 9.13, 46.64], [-9.34, 7.17, 46.58], [-6.36, 11.36, 46.56], [-2.39, 13.59, 46.5], [-5.87, 9.2, 46.34], [-3.62, 9.4, 46.34], [-8.56, 11.29, 46.23], [-0.65, 4.18, 44.99], [-8.29, 8.22, 44.91], [-5.88, 5.96, 44.9], [-1.5, 6.29, 44.83], [-3.62, 5.85, 44.75], [-9.52, 10.04, 44.75], [-3.91, 7.99, 44.66], [-2.76, 3.76, 44.59], [-2.77, 10.59, 44.58], [-6.18, 8.09, 44.5], [0.19, 11.36, 43.26], [-9.14, 7.04, 43.18], [0.31, 4.86, 43.17], [-5.61, 9.59, 43.02], [-6.37, 5.09, 42.93], [-3.42, 9.27, 42.93], [-1.23, 8.95, 42.85], [-4.19, 5.33, 42.7], [-3.6, 3.14, 42.69], [-7.03, 7.18, 42.61], [-9.51, 10.45, 41.36], [-4.06, 7.95, 41.29], [-1.12, 6.42, 41.28], [-2.92, 10.55, 41.21], [-0.26, 4.33, 41.12], [-6.18, 8.5, 41.12], [-2.38, 3.9, 41.04], [-0.96, 12.58, 40.97], [-7.4, 10.31, 40.95], [-3.22, 6.0, 40.88], [-7.14, 7.26, 39.63], [-3.22, 9.14, 39.55], [-9.83, 9.31, 39.54], [-4.45, 4.96, 39.39], [-6.37, 11.36, 39.31], [-0.46, 7.18, 39.31], [-5.34, 9.4, 39.23], [0.05, 5.05, 39.07], [-6.56, 5.22, 39.07], [-2.65, 7.1, 38.99], [-6.57, 8.34, 37.75], [-2.38, 4.05, 37.67], [-2.92, 10.14, 37.64], [-7.42, 10.45, 37.63], [-9.52, 10.0, 37.47], [-3.62, 5.86, 37.51], [-0.99, 12.15, 37.48], [-8.7, 7.93, 37.29], [-5.73, 6.39, 37.38], [-0.25, 3.89, 37.3], [-2.82, 7.2, 35.97], [-6.22, 11.22, 35.98], [-5.58, 9.06, 36.0], [-2.67, 13.75, 35.76], [-3.43, 9.3, 35.65], [-6.35, 5.03, 35.7], [-4.18, 4.78, 35.63], [-10.09, 9.51, 35.37], [-0.65, 7.33, 35.38], [-4.13, 11.36, 35.34], [-3.73, 6.41, 34.22], [-1.21, 11.92, 34.32], [-7.27, 10.41, 34.35], [-5.88, 6.52, 34.33], [-6.19, 8.53, 34.01], [-0.22, 4.37, 34.05], [-8.44, 8.12, 33.53], [-4.07, 8.48, 33.77], [-1.62, 5.98, 33.73], [-9.13, 10.2, 33.62]], "largest_force_eV_per_A": 0.074}, "notes_on_the_results": {"known_limit": "Where our DFT code holds a lanthanide's 4f shell in the core, it uses pslibrary's PAW files with an added f projector. That projector was set by agreement with VASP, so a repeat in VASP isn't wholly independent. ", "warnings": ["Cu₃TaTe₄'s bare levels, and so the dipole, are those of its partly filled plane, and may be far from a real surface's. So may the line-up, where the crystals hardly bond.", "The joined cell has rearranged, moving an atom of Te in Cu₃TaTe₄ by 1.4 Å, and another search could end elsewhere."]}, "run_times": ["structure search with the learned potential PET-MAD and D3 (344 atoms): 751 s on 16 vCPUs (Intel Xeon).", "r²SCAN+rVV10 potentials and edges of a bulk crystal in our DFT code (8 atoms): 8 s on 16 vCPUs (AMD EPYC).", "HSE06 band edges of a bulk crystal in our DFT code (8 atoms): 18 s on 16 vCPUs (AMD EPYC).", "r²SCAN+rVV10 potentials and edges of a bulk crystal in our DFT code (40 atoms): 13 s on 16 vCPUs (AMD EPYC).", "HSE06 band edges of a bulk crystal in our DFT code (40 atoms): 102 s on 60 vCPUs (AMD EPYC).", "r²SCAN+rVV10 relaxation of a slab in our DFT code, 3 runs (344 atoms): 14,109 to 16,896 s each on 60 vCPUs (Intel Xeon).", "r²SCAN+rVV10 single point of a slab in our DFT code, 2 runs (344 atoms): 2,233 to 5,000 s each on 60 vCPUs (AMD EPYC, Intel Xeon).", "r²SCAN+rVV10 relaxation of a slab in our DFT code (144 atoms): 315 s on 16 vCPUs (AMD EPYC).", "r²SCAN+rVV10 single point of a slab in our DFT code (144 atoms): 187 s on 16 vCPUs (Intel Xeon).", "r²SCAN+rVV10 relaxation of a slab in our DFT code, 2 runs (200 atoms): 2,300 to 2,307 s each on 16 vCPUs (AMD EPYC, Intel Xeon).", "r²SCAN+rVV10 single point of a slab in our DFT code, 2 runs (200 atoms): 440 to 607 s each on 16 vCPUs (AMD EPYC)."]}